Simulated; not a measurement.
{"property": "local vibrational modes of a defect", "host": "4H-SiC", "formula": "SiC", "defect": "B on a site of Si paired with F on a site of C", "symbol": "B_Si–F_C", "charge": "+2", "space_group_of_the_host": "P6_3mc", "series": ["Local modes of B on a site of Si paired with another defect, in 4H-SiC", "Local modes of B_Si–F_C in 4H-SiC, by charge", "Local modes of B_Si–F_C(+2) across hosts"], "method": "Every value is calculated by DFT, and not measured, in the plane-wave PAW program VASP 6.6.1, and is in the meta-GGA r²SCAN unless it's under another method's name. The cell has 96 sites, on the lattice of r²SCAN in our DFT code, with one mean-value k-point, a cutoff of 500 eV and the PAW files B_GW, C_GW_new, F_GW_new and Si. Its charge has a uniform background, and its forces no correction for that. Each run began with a rough one in PBEsol, from neutral atoms, whose mismatch in charge can set off a BRMIX warning there. The form and spin that it starts from were the lowest at this charge in HSE06, in a search of many sites, shapes and spins in our DFT code, on an earlier build, in which this charge is stable for some Fermi levels. That leaves out states whose carrier spreads into the host's bands. Such a search misses a lower form in about 4% of cases. r²SCAN relaxed that start, and moved each light atom (B#1 and F#2) by ±0.02 Å along three axes. The other force constants began as the perfect supercell's in r²SCAN, with guessed springs for new bonds. Those that a local mode needs were then calculated, by further moves along it, until at least 95% of it lay along calculated moves. That analysis is by our own code. To compare methods, the screened hybrid HSE06 and the GGAs PBEsol and RPBE were each set to relax the defect in that cell, and to move it there along the highest of those modes, up to three (only the highest of a degenerate set), allowing for a small change in their shape. All keep that one lattice. Each method's own would change its values. There is no dispersion term, spin–orbit coupling, temperature or zero-point expansion of the lattice.", "lab_check": "For modes of heavier atoms, r²SCAN passed a check against 45 measured lines in semiconductors, with none in an oxide. It found no mode for one. Its harmonic values of the rest were 2.0% off on average and 9% at worst, and its changes between defects in one host were 8% off, with the right sign in 269 of the 270 that were over 3%. HSE06 was about 2% off, and PBEsol and RPBE 3 to 4% too low. Over both H and heavier atoms, 45 isotope shifts were 4.6% off. Most of the measured lines were read in abstracts, reviews and tables, and no mode in a gap of the host's bands was among them.", "known_error": "In 95 defects in oxides, nitrides and other crystals with wide gaps, a cell of about twice this size changed local modes by 0.5% on average and 2.6% at most, but for one that relaxed otherwise. A 2×2×2 k-mesh changed those of about 120 defects by 0.2% on average and 3% at most. Harder PAW files at 950 eV changed 115 defects' modes by 0.5% on average and 7% at most. Moving every atom changed three defects' by at most 0.2%. A mode near a band's edge can count as local in one cell and not in another, and one can be missed if it's weakly localised, above all in a gap, or if it lies mostly on a displaced neighbour. Under 1,000 cm⁻¹ HSE06's values, which come from its forces, are now and then rough. ", "definitions": "A local mode here lies outside the perfect crystal's phonon bands (over 1% above their top, or in a gap and 2.5% clear of them), and has at least 30% of its kinetic energy on the light atoms and their neighbours. The defect's other atoms may have modes of their own, which are given apart, and only where they were calculated and lie over 2% above the bands. The point group is that of the atoms within about 3 Å of the defect, to 0.05 Å. Modes that it makes degenerate are given as one, at their mean, since the cell's shape and its k-points can split them, and can lower the point group too. Wavenumbers are harmonic unless they're called anharmonic, and are for each element's commonest isotope. Whether a mode shows in infrared absorption or Raman scattering isn't calculated. A light atom's force constants and own wavenumbers are with every other atom held, along its three principal axes, and aren't lines of a spectrum. Its quartiles are those of the wavenumbers among which its kinetic energy along that axis is shared once all atoms move. Inside the host's bands these are rough, since they rest mostly on the perfect crystal's force constants, and are no sharp lines. A small v is a vacancy.", "structure_in_r²SCAN": {"shape": "One B lies 0.48 Å from a 4-fold site of Si, with 3 C at 1.63 to 1.64 Å. One F lies 0.31 Å from a 4-fold site of C, with 3 Si at 1.93 to 2.34 Å. Those two atoms are 2.62 Å apart.", "point_group": "Cs", "atoms_Å": {"B#1": "0.000 0.000 0.000", "F#2": "-0.007 -2.525 -0.705", "C#3": "1.405 0.401 -0.722", "C#4": "-1.407 0.400 -0.723", "C#5": "0.000 -0.413 1.589", "Si#6": "-1.690 -3.234 -0.090", "Si#7": "1.695 -3.237 -0.088", "Si#8": "0.000 -2.234 -3.029", "C#9": "-3.044 -2.225 -0.788", "C#10": "-1.546 -3.126 -3.314", "C#11": "1.546 -3.128 -3.316", "C#12": "3.042 -2.224 -0.789"}, "largest_force_left_eV/Å": 0.005}, "electrons_in_r²SCAN": {"net_spin_μB": 0, "least_gap_within_one_spin_at_the_k_point_eV": 2.35, "energies_of_other_net_spins_above_it_unrelaxed_eV": {"2 μB": 2.34}}, "top_of_the_host's_phonon_bands_in_r²SCAN": "956 cm⁻¹, from the force constants of a perfect cell of 160 sites. Those lack the long-range field of the longest longitudinal optical waves, which may lie higher, or in a gap. Without that field a gap among the optical bands can also close, and a mode in it then isn't listed.", "local_modes": [{"r²SCAN_wavenumber_cm⁻¹": 699, "degeneracy": 1, "lies": "in the gap between the host's phonon bands, from 627 to 740 cm⁻¹", "motion": "It's mostly a motion of other atoms, with under a tenth of its kinetic energy on B#1 and F#2.", "shares_of_its_kinetic_energy": {"C#5": 0.22, "C#10": 0.22, "C#4": 0.1, "C#11": 0.08, "B#1": 0.03}, "moves_for_a_longest_of_1": {"B#1": "-0.07 0.03 -0.35", "F#2": "0.00 -0.01 0.07", "C#3": "-0.06 -0.18 -0.22", "C#4": "0.12 -0.57 -0.34", "C#5": "-0.07 0.88 0.47", "Si#8": "0.03 0.09 0.08", "C#9": "0.13 -0.03 -0.03", "C#10": "-0.12 -0.09 -0.99", "C#11": "0.10 -0.03 -0.59", "C#12": "-0.25 0.07 -0.07"}, "changes_of_bonds_with_those_moves": {"B#1–C#3": -0.1, "B#1–C#4": -0.32, "B#1–C#5": 0.59}, "isotopes_in_r²SCAN": [{"change": "¹⁰B in place of ¹¹B at B#1", "wavenumber_cm⁻¹": 700, "shift_cm⁻¹": 0.9}], "by_method_cm⁻¹": {"r²SCAN": 699, "HSE06": 704, "PBEsol": 693, "RPBE": 699}, "methods'_range_as_%_of_their_mean": 1.6}, {"r²SCAN_wavenumber_cm⁻¹": 683, "degeneracy": 1, "lies": "in the gap between the host's phonon bands, from 627 to 740 cm⁻¹", "motion": "It's mostly a motion of other atoms, with under a tenth of its kinetic energy on B#1 and F#2.", "shares_of_its_kinetic_energy": {"C#3": 0.14, "C#4": 0.12, "C#10": 0.11, "C#11": 0.1, "C#12": 0.1, "C#9": 0.08, "B#1": 0.03}, "moves_for_a_longest_of_1": {"B#1": "-0.44 -0.04 0.02", "F#2": "0.05 0.01 -0.01", "C#3": "-0.06 0.95 0.30", "C#4": "-0.06 -0.88 -0.25", "C#5": "-0.25 -0.07 -0.02", "Si#6": "0.10 0.00 0.06", "Si#7": "0.11 0.01 -0.07", "Si#8": "-0.19 0.01 0.00", "C#9": "-0.68 -0.19 0.27", "C#10": "0.02 0.05 0.89", "C#11": "0.03 -0.04 -0.82", "C#12": "-0.73 0.26 -0.27"}, "changes_of_bonds_with_those_moves": {"B#1–C#3": 0.44, "B#1–C#4": -0.41}, "isotopes_in_r²SCAN": [{"change": "¹⁰B in place of ¹¹B at B#1", "wavenumber_cm⁻¹": 684, "shift_cm⁻¹": 0.8}], "by_method_cm⁻¹": {"r²SCAN": 683, "HSE06": 689, "PBEsol": 679, "RPBE": 684}, "methods'_range_as_%_of_their_mean": 1.5}], "light_atoms_in_r²SCAN": [{"atom": "B#1", "neighbours_Å": {"C#3": 1.63, "C#4": 1.631, "C#5": 1.641}, "principal_axes": [{"axis": "-1.00 -0.01 0.01", "force_constant_eV/Å²": 23.5, "own_wavenumber_cm⁻¹": 761, "quartiles_cm⁻¹": [560, 800, 960]}, {"axis": "0.01 -0.34 0.94", "force_constant_eV/Å²": 22.7, "own_wavenumber_cm⁻¹": 749, "quartiles_cm⁻¹": [550, 750, 920]}, {"axis": "0.00 0.94 0.34", "force_constant_eV/Å²": 16.5, "own_wavenumber_cm⁻¹": 639, "quartiles_cm⁻¹": [570, 610, 730]}]}, {"atom": "F#2", "neighbours_Å": {"Si#6": 1.927, "Si#7": 1.946, "Si#8": 2.343}, "principal_axes": [{"axis": "0.04 1.00 0.02", "force_constant_eV/Å²": 6.13, "own_wavenumber_cm⁻¹": 296, "quartiles_cm⁻¹": [250, 260, 310]}, {"axis": "0.05 0.02 -1.00", "force_constant_eV/Å²": 3.97, "own_wavenumber_cm⁻¹": 238, "quartiles_cm⁻¹": [170, 170, 250]}, {"axis": "1.00 -0.05 0.05", "force_constant_eV/Å²": 3.4, "own_wavenumber_cm⁻¹": 221, "quartiles_cm⁻¹": [140, 140, 200]}]}], "bonds_by_method_Å": {"mean from B#1 to C#3, C#4 and C#5": {"r²SCAN": 1.634, "HSE06": 1.632, "PBEsol": 1.627, "RPBE": 1.629}, "mean from F#2 to Si#6 and Si#7": {"r²SCAN": 1.937, "HSE06": 1.935, "PBEsol": 1.972, "RPBE": 1.992}}, "host_crystal": {"primitive_cell_Å": ["3.0779 0.0000 0.0000", "-1.5390 2.6655 0.0000", "0.0000 0.0000 10.0772"], "supercell_matrices": {"96 sites": [[4, 2, 0], [-2, 2, 0], [1, 2, 1]]}}, "run_times": ["r²SCAN relaxation, force constants and local modes, in VASP, in the small cell (96 atoms): 5,166 s on 16 vCPUs (AMD EPYC).", "HSE06 relaxation and displacements, in VASP, in the small cell (96 atoms): 840 s on 32 vCPUs (Intel Xeon).", "PBEsol relaxation and displacements, in VASP, in the small cell (96 atoms): 282 s on 16 vCPUs (Intel Xeon).", "RPBE relaxation and displacements, in VASP, in the small cell (96 atoms): 387 s on 16 vCPUs (AMD EPYC).", "r²SCAN single point at another spin, in VASP, in the small cell (96 atoms): 196 s on 16 vCPUs (AMD EPYC)."]}